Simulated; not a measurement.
{"property": "local vibrational modes of a defect", "host": "silicon", "formula": "Si", "defect": "C on a site of Si paired with an interstitial N", "symbol": "C_Si–N_i", "charge": "0", "space_group_of_the_host": "Fd-3m", "series": ["Local modes of an interstitial N paired with another defect, in silicon", "Local modes of C_Si–N_i in silicon, by charge", "Local modes of C_Si–N_i(0) across hosts"], "method": "Every value is calculated by DFT, and not measured, in the plane-wave PAW program VASP 6.6.1, and is in the meta-GGA r²SCAN unless it's under another method's name. The cell has 216 sites, on the lattice of r²SCAN in our DFT code, with one mean-value k-point, a cutoff of 500 eV and the PAW files C_GW_new, N_GW_new and Si. Each run began with a rough one in PBEsol. The form and spin that it starts from were the lowest at this charge in HSE06, in a search of many sites, shapes and spins in our DFT code, on an earlier build, in which this charge is stable for some Fermi levels. That leaves out states whose carrier spreads into the host's bands. Such a search misses a lower form in about 4% of cases. r²SCAN relaxed that start, and moved each light atom (N#2 and C#1) by ±0.02 Å along three axes. The other force constants began as the perfect supercell's in r²SCAN, with guessed springs for new bonds. Those that a local mode needs were then calculated, by further moves along it, until at least 95% of it lay along calculated moves. That analysis is by our own code. To compare methods, r²SCAN, the screened hybrid HSE06 and the GGAs PBEsol and RPBE were each set to relax the defect in a cell of 64 sites with one k-point, and to move it there along the highest of those modes, up to three (only the highest of a degenerate set), allowing for a small change in their shape. All keep that one lattice. Each method's own would change its values. There is no dispersion term, spin–orbit coupling, temperature or zero-point expansion of the lattice.", "lab_check": "For modes of heavier atoms, r²SCAN passed a check against 45 measured lines in semiconductors, with none in an oxide. It found no mode for one. Its harmonic values of the rest were 2.0% off on average and 9% at worst, and its changes between defects in one host were 8% off, with the right sign in 269 of the 270 that were over 3%. HSE06 was about 2% off, and PBEsol and RPBE 3 to 4% too low. Over both H and heavier atoms, 45 isotope shifts were 4.6% off. Most of the measured lines were read in abstracts, reviews and tables, and no mode in a gap of the host's bands was among them.", "known_error": "In four defects in silicon, a 2×2×2 k-mesh changed the local modes in this cell by at most 1.3%. But it changed the two of H beside Pt by 6% and 25%, and H beside Ag didn't converge on it, so a defect with a deep level and a soft bond can be much further off. Harder PAW files at 950 eV changed 115 defects' modes by 0.5% on average and 7% at most. Moving every atom changed three defects' by at most 0.2%. A mode near a band's edge can count as local in one cell and not in another, and one can be missed if it's weakly localised, above all in a gap, or if it lies mostly on a displaced neighbour. Under 1,000 cm⁻¹ HSE06's values, which come from its forces, are now and then rough. ", "definitions": "A local mode here lies outside the perfect crystal's phonon bands (over 1% above their top, or in a gap and 2.5% clear of them), and has at least 30% of its kinetic energy on the light atoms and their neighbours. The defect's other atoms may have modes of their own, which are given apart, and only where they were calculated and lie over 2% above the bands. The point group is that of the atoms within about 3 Å of the defect, to 0.05 Å. Modes that it makes degenerate are given as one, at their mean, since the cell's shape and its k-points can split them, and can lower the point group too. Wavenumbers are harmonic unless they're called anharmonic, and are for each element's commonest isotope. Whether a mode shows in infrared absorption or Raman scattering isn't calculated. A light atom's force constants and own wavenumbers are with every other atom held, along its three principal axes, and aren't lines of a spectrum. Its quartiles are those of the wavenumbers among which its kinetic energy along that axis is shared once all atoms move. Inside the host's bands these are rough, since they rest mostly on the perfect crystal's force constants, and are no sharp lines. A small v is a vacancy.", "structure_in_r²SCAN": {"shape": "One C lies on a 4-fold site of Si, with 4 Si at 1.91 to 2.02 Å. One N lies 0.94 Å from a 4-fold site of Si, with 3 Si at 1.73 to 1.79 Å. Those two atoms are 3.10 Å apart.", "point_group": "C1", "atoms_Å": {"C#1": "0.000 0.000 0.000", "N#2": "-2.481 -1.306 1.315", "Si#3": "-0.788 -0.986 1.432", "Si#4": "-3.094 -2.598 0.250", "Si#5": "-3.123 -0.243 2.608", "Si#6": "1.069 -1.215 -1.141", "Si#7": "1.077 1.157 1.228", "Si#8": "-1.314 1.086 -1.081"}, "largest_force_left_eV/Å": 0.004}, "electrons_in_r²SCAN": {"net_spin_μB": 1, "moments_in_the_atoms'_spheres_μB": {"Si#3": 0.18}, "least_gap_within_one_spin_at_the_k_point_eV": 0.85, "energies_of_other_net_spins_above_it_unrelaxed_with_64_sites_and_one_k_point_eV": {"3 μB": 1.23}}, "top_of_the_host's_phonon_bands_in_r²SCAN": "519 cm⁻¹, from the force constants of a perfect cell of 216 sites.", "local_modes": [{"r²SCAN_wavenumber_cm⁻¹": 862, "degeneracy": 1, "lies": "66% above the host's phonon bands", "shares_of_its_kinetic_energy": {"N#2": 0.74, "Si#3": 0.2, "Si#4": 0.04}, "moves_for_a_longest_of_1": {"C#1": "-0.04 -0.04 0.07", "N#2": "-0.80 -0.47 -0.37", "Si#3": "0.36 0.07 0.01", "Si#4": "0.07 0.11 0.08", "Si#5": "-0.02 0.06 0.07"}, "changes_of_bonds_with_those_moves": {"N#2–Si#3": 1.27, "N#2–Si#4": -0.99, "N#2–Si#5": 0.35, "C#1–Si#3": -0.28}, "direction_of_N#2's_move": "19° from a ⟨111⟩ direction", "isotopes_in_r²SCAN": [{"change": "¹⁵N in place of ¹⁴N at N#2", "wavenumber_cm⁻¹": 841, "shift_cm⁻¹": -21.3}, {"change": "³⁰Si in place of ²⁸Si at Si#3", "wavenumber_cm⁻¹": 856, "shift_cm⁻¹": -5.7}], "by_method_with_64_sites_and_one_k_point_cm⁻¹": {"r²SCAN": 860, "HSE06": 872, "PBEsol": 843, "RPBE": 838}, "methods'_range_as_%_of_their_mean": 4.0}, {"r²SCAN_wavenumber_cm⁻¹": 761, "degeneracy": 1, "lies": "47% above the host's phonon bands", "shares_of_its_kinetic_energy": {"N#2": 0.74, "Si#5": 0.11, "Si#3": 0.07, "Si#4": 0.06, "C#1": 0.02}, "moves_for_a_longest_of_1": {"C#1": "0.01 0.03 -0.17", "N#2": "0.54 -0.55 -0.63", "Si#3": "-0.20 -0.06 0.04", "Si#4": "0.04 0.14 0.13", "Si#5": "-0.13 0.15 0.19"}, "changes_of_bonds_with_those_moves": {"N#2–Si#3": -0.59, "N#2–Si#4": -0.79, "N#2–Si#5": 1.25, "C#1–Si#3": 0.29, "C#1–Si#8": -0.11}, "direction_of_N#2's_move": "4° from a ⟨111⟩ direction", "isotopes_in_r²SCAN": [{"change": "¹⁵N in place of ¹⁴N at N#2", "wavenumber_cm⁻¹": 742, "shift_cm⁻¹": -18.7}], "by_method_with_64_sites_and_one_k_point_cm⁻¹": {"r²SCAN": 749, "HSE06": 764, "PBEsol": 742, "RPBE": 730}, "methods'_range_as_%_of_their_mean": 4.4}, {"r²SCAN_wavenumber_cm⁻¹": 687, "degeneracy": 1, "lies": "32% above the host's phonon bands", "motion": "It mainly stretches Si#3–C#1.", "shares_of_its_kinetic_energy": {"C#1": 0.75, "Si#3": 0.15, "N#2": 0.05}, "moves_for_a_longest_of_1": {"C#1": "0.36 0.35 -0.86", "N#2": "-0.23 0.03 0.06", "Si#3": "-0.06 -0.17 0.24", "Si#5": "0.05 -0.03 -0.04", "Si#6": "-0.04 0.00 0.07", "Si#7": "0.01 0.00 0.06", "Si#8": "-0.01 -0.03 0.06"}, "changes_of_bonds_with_those_moves": {"N#2–Si#3": 0.14, "N#2–Si#5": -0.21, "C#1–Si#3": 1.27, "C#1–Si#6": -0.55, "C#1–Si#7": 0.18, "C#1–Si#8": -0.46}, "direction_of_C#1's_move": "25° from a ⟨111⟩ direction", "isotopes_in_r²SCAN": [{"change": "¹⁵N in place of ¹⁴N at N#2", "wavenumber_cm⁻¹": 686, "shift_cm⁻¹": -1.4}, {"change": "¹³C in place of ¹²C at C#1", "wavenumber_cm⁻¹": 667, "shift_cm⁻¹": -20.1}, {"change": "³⁰Si in place of ²⁸Si at Si#3", "wavenumber_cm⁻¹": 684, "shift_cm⁻¹": -3.5}], "by_method_with_64_sites_and_one_k_point_cm⁻¹": {"r²SCAN": 673, "HSE06": 688, "PBEsol": 660, "RPBE": 658}, "methods'_range_as_%_of_their_mean": 4.5}, {"r²SCAN_wavenumber_cm⁻¹": 613, "degeneracy": 1, "lies": "18% above the host's phonon bands", "shares_of_its_kinetic_energy": {"C#1": 0.78, "Si#6": 0.11, "Si#8": 0.04, "Si#7": 0.02, "Si#3": 0.02}, "moves_for_a_longest_of_1": {"C#1": "-0.60 0.79 0.10", "N#2": "0.01 0.04 -0.03", "Si#3": "0.05 -0.07 0.06", "Si#6": "0.15 -0.16 -0.11", "Si#7": "0.04 -0.10 -0.01", "Si#8": "0.10 -0.11 0.03"}, "changes_of_bonds_with_those_moves": {"C#1–Si#3": 0.15, "C#1–Si#6": 1.11, "C#1–Si#7": -0.24, "C#1–Si#8": -0.9}, "direction_of_C#1's_move": "10° from a ⟨110⟩ direction", "isotopes_in_r²SCAN": [{"change": "¹³C in place of ¹²C at C#1", "wavenumber_cm⁻¹": 594, "shift_cm⁻¹": -18.6}, {"change": "³⁰Si in place of ²⁸Si at Si#6", "wavenumber_cm⁻¹": 610, "shift_cm⁻¹": -2.2}]}, {"r²SCAN_wavenumber_cm⁻¹": 591, "degeneracy": 1, "lies": "14% above the host's phonon bands", "shares_of_its_kinetic_energy": {"C#1": 0.76, "Si#7": 0.12, "Si#8": 0.03, "Si#6": 0.02}, "moves_for_a_longest_of_1": {"C#1": "-0.73 -0.50 -0.48", "N#2": "0.03 0.09 -0.04", "Si#3": "0.09 0.00 0.03", "Si#4": "-0.04 -0.06 -0.04", "Si#6": "0.06 0.06 0.07", "Si#7": "0.17 0.17 0.11", "Si#8": "0.10 0.04 0.07"}, "changes_of_bonds_with_those_moves": {"N#2–Si#4": 0.14, "C#1–Si#3": -0.21, "C#1–Si#6": -0.23, "C#1–Si#7": 1.22, "C#1–Si#8": -0.54}, "direction_of_C#1's_move": "11° from a ⟨111⟩ direction", "isotopes_in_r²SCAN": [{"change": "¹³C in place of ¹²C at C#1", "wavenumber_cm⁻¹": 574, "shift_cm⁻¹": -17.3}, {"change": "³⁰Si in place of ²⁸Si at Si#7", "wavenumber_cm⁻¹": 589, "shift_cm⁻¹": -2.4}]}], "light_atoms_in_r²SCAN": [{"atom": "N#2", "neighbours_Å": {"Si#3": 1.726, "Si#4": 1.783, "Si#5": 1.793}, "principal_axes": [{"axis": "-0.75 -0.52 -0.42", "force_constant_eV/Å²": 29.7, "own_wavenumber_cm⁻¹": 759, "quartiles_cm⁻¹": [690, 860, 860]}, {"axis": "-0.65 0.48 0.58", "force_constant_eV/Å²": 23.5, "own_wavenumber_cm⁻¹": 675, "quartiles_cm⁻¹": [690, 760, 760]}, {"axis": "0.10 -0.71 0.70", "force_constant_eV/Å²": 4.42, "own_wavenumber_cm⁻¹": 293, "quartiles_cm⁻¹": [220, 280, 320]}]}, {"atom": "C#1", "neighbours_Å": {"Si#3": 1.909, "Si#6": 1.98, "Si#7": 2.001, "Si#8": 2.019}, "principal_axes": [{"axis": "-0.42 -0.33 0.85", "force_constant_eV/Å²": 17.2, "own_wavenumber_cm⁻¹": 624, "quartiles_cm⁻¹": [690, 690, 690]}, {"axis": "-0.61 0.79 0.00", "force_constant_eV/Å²": 13.9, "own_wavenumber_cm⁻¹": 561, "quartiles_cm⁻¹": [610, 610, 610]}, {"axis": "-0.67 -0.52 -0.53", "force_constant_eV/Å²": 12.9, "own_wavenumber_cm⁻¹": 540, "quartiles_cm⁻¹": [590, 590, 590]}]}], "bonds_by_method_with_64_sites_and_one_k_point_Å": {"mean from N#2 to Si#3, Si#4 and Si#5": {"r²SCAN": 1.768, "HSE06": 1.766, "PBEsol": 1.774, "RPBE": 1.78}, "mean from C#1 to Si#3 and Si#6": {"r²SCAN": 1.951, "HSE06": 1.949, "PBEsol": 1.949, "RPBE": 1.956}}, "host_crystal": {"primitive_cell_Å": ["0.0000 2.7221 -2.7221", "-2.7221 -2.7221 0.0000", "0.0000 2.7221 2.7221"], "supercell_matrices": {"216 sites": [[-3, -6, -3], [-3, 0, 3], [-3, 0, -3]], "64 sites": [[-2, -4, -2], [-2, 0, 2], [-2, 0, -2]]}}, "run_times": ["r²SCAN relaxation, force constants and local modes, in VASP, in the main cell (217 atoms): 10,410 s on 32 vCPUs (AMD EPYC).", "r²SCAN relaxation and displacements, in VASP, in the small cell (65 atoms): 823 s on 16 vCPUs (AMD EPYC).", "HSE06 relaxation and displacements, in VASP, in the small cell (65 atoms): 1,166 s on 32 vCPUs (AMD EPYC).", "PBEsol relaxation and displacements, in VASP, in the small cell (65 atoms): 232 s on 16 vCPUs (Intel Xeon).", "RPBE relaxation and displacements, in VASP, in the small cell (65 atoms): 224 s on 16 vCPUs (AMD EPYC).", "r²SCAN single point at another spin, in VASP, in the small cell (65 atoms): 89 s on 16 vCPUs (AMD EPYC)."]}